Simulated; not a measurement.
{"material": "P6/mmm ThNi₂(0001) on P4/nmm LaOF(101)", "family": "metals on semiconductors and insulators", "design": {"substrate": "LaOF", "film": "ThNi2", "fit": 1}, "method": "One abrupt interface between two stoichiometric slabs in vacuum, at 0 K, with the film strained to the substrate. Each crystal was relaxed beforehand in r²SCAN+rVV10 in VASP. The learned potential PET-MAD ranked its faces and endings, and with D3 chose the arrangement, and but for a ferromagnet set the film's thinning and inner displacements and each slab's far face, which DFT holds as they are. r²SCAN+rVV10 in our DFT code (PAW, 480 eV, dipole correction) relaxed up to 6 Å on each side of the interface, and the same atoms of each slab alone, for up to three pairs of endings. The values are those of the pair with the highest work of separation less what its two cuts cost in the potential. Band edges are those of the unstrained bulk crystals in HSE06, plus any spin–orbit shift from r²SCAN in VASP, lined up by the atoms' potentials in each slab's middle, and followed to the interface along any field there.", "check_against_measurements": {"summary": "The barriers were compared with published measurements on 249 pairs, whatever face was measured and with a pair's two barriers related by its measured gap, and were 0.45 eV off for electrons and 0.53 for holes (root mean square), with the largest misses on wide gaps. Their differences between two substrates under one metal beat predicting none, though for electrons only narrowly without the gaps of over 5 eV, but those between two metals on one substrate didn't: they were 0.44 eV off against 0.38, though 70% of those measured at 0.2 eV or more had the right sign. The works were compared with those of 62 pairs, mostly from liquid drops on ceramics or glass and then raised by 28% (the median by which the solid metals' calculated surface energies exceed their liquids' measured surface tensions), and were 0.76 J/m² too high on average, most of all on nitrides, SiC and diamond, and their differences were worse than predicting none (1.04 against 0.54 J/m²). The dipole is unchecked. Where two metals' barriers were calculated to differ by 0.65 eV or more, the measured difference was typically a third of that, so a ranking of metals is the calculation's, and may not hold in real contacts. The 25 electron barriers that were calculated at 0.6 eV or less, with 1.5 eV or more for holes, were 0.5 eV too low on average. About a fifth of the library was added after this comparison: most of its magnets, ordered alloys and semimetals, every crystal of over 24 atoms, and those with Pr, Nd or a noble gas. Eleven electron barriers with those metals, seven of them Cr's, were then 0.77 eV off, or 0.43 without Cr on BN, which was 2.2 eV too low. Three more were stopped unfinished.", "properties": {"electron barrier": {"bar": "missed, with an error in a change of substrate of 0.63 eV, against a bar of 0.40 and 1.31 for predicting no change", "least_change_taken_as_resolved": "0.65 eV"}, "hole barrier": {"bar": "missed, with an error in a change of substrate of 0.80 eV, against a bar of 0.40 and 1.71 for predicting no change", "least_change_taken_as_resolved": "0.8 eV"}}, "failed": {"a barrier's change between two metals on one substrate": "an error of 0.44 eV, against a bar of 0.40 and 0.38 for predicting no change", "work of separation": "an error in a change of 1.04 J/m², against a bar of 0.45 and 0.54 for predicting no change"}}, "known_limit": "Against measurements of liquid metals on crystals with a gap, this method's works of separation did worse than predicting no change. They are those of ideal, clean faces, and can be many times the measured ones, above all on diamond, SiC and nitrides. Where a line on other endings gives only their values, their warnings weren't printed. Such an ending may have a field, charge in its bands, next to no gap or rearranged atoms, as about half of those in a test of junctions did.", "warnings": ["Nothing tests whether the two crystals would react, or whether this interface could be grown. Other faces, endings or oxygen contents can give very different values."], "substrate": {"formula": "LaOF", "space_group": "P4/nmm", "lattice_lengths_A": [4.059, 4.059, 5.797], "face": "(101)", "cells_in_the_ending": 1, "outer_planes_before_relaxing": "OF, La₂ at 0.8 Å, OF at 1.7 Å", "hse06_gap_eV": 6.39, "spin_orbit_coupling_included": true, "bare_ionisation_energy_eV": 6.68, "bare_electron_affinity_eV": 0.29}, "film": {"formula": "ThNi2", "space_group": "P6/mmm", "lattice_lengths_A": [4.066, 4.066, 3.759], "face": "(0001)", "cells_in_the_ending": 1, "outer_planes_before_relaxing": "Ni₂, Th at 1.9 Å", "bare_work_function_eV": 4.8}, "fit": "2 cells of ThNi₂(0001) on 1 of LaOF(101), with [11-20] along [010], in 28.7 Å² and 60 atoms; the film is strained by +0.5% and −0.2% in the plane and −0.1% along its normal", "values": {"electron_barrier_eV": 3.23, "hole_barrier_eV": 3.17, "work_of_separation_J_per_m2": 1.23, "shortest_distance_across_A": 1.88, "interface_dipole_eV": 1.29}, "standard_errors": {}, "definitions": {"electron_barrier_eV": "The substrate's conduction edge less the Fermi level.", "hole_barrier_eV": "The Fermi level less the substrate's valence edge.", "work_of_separation_J_per_m2": "The energy to part the interface into two relaxed slabs, with the film still strained.", "shortest_distance_across_A": "The shortest distance between an atom of the substrate and one of the film.", "interface_dipole_eV": "How far joining raises the film's levels against the substrate's, from where a common vacuum level puts them."}, "search": ["the learned potential PET-MAD, with D3's dispersion, relaxed 32 placings of 2 pairs of endings, and has a work of separation of 1.20 J/m² for this one", "LaOF ends, before relaxing and in one cell of its face, in OF, La₂ at 0.8 Å, OF at 1.7 Å", "ThNi₂ ends, before relaxing and in one cell of its face, in Ni₂, Th at 1.9 Å"], "other_endings": ["in the same DFT with ThNi₂ ending in Th, Ni₂ at 1.9 Å, which ranks 0.05 J/m² behind: electron barrier 1.47 eV, hole barrier 4.93 eV, dipole +1.32 eV and work of separation 1.19 J/m²"], "bonding": "shortest distance across 1.88 Å (Ni–O, the film's atom first); contacts within 1.17 times their covalent radii and 0.7 Å of both atoms' shortest: Ni–O 3.5 per nm² at 1.88 Å, Ni–La 20.9 per nm² at 3.56–3.85 Å", "structure": {"cell_A": [[4.059, 0.0, 0.0], [0.0, 7.077, 0.0], [0.0, 0.0, 46.08]], "symbols": "O F La La O F O F La La O F O F La La O F O F La La O F O F La La O F O F La La O F Th Ni Ni Th Ni Ni Th Ni Ni Th Ni Ni Th Ni Ni Th Ni Ni Th Ni Ni Th Ni Ni", "substrate_atoms": 36, "positions_from_the_learned_potential_A": [[2.03, 1.32, 6.59], [0.0, 4.91, 6.61], [0.0, 0.35, 7.28], [2.03, 3.52, 7.48], [0.0, 2.5, 8.23], [2.03, 6.05, 8.26], [2.03, 3.67, 9.85], [0.0, 0.15, 9.84], [4.06, 2.65, 10.59], [2.03, 5.86, 10.81], [0.0, 4.84, 11.53], [2.03, 1.3, 11.53], [2.03, 6.01, 13.2], [0.0, 2.47, 13.2], [0.0, 4.98, 13.92], [2.03, 1.12, 14.14], [0.0, 0.09, 14.86], [2.03, 3.63, 14.86], [2.03, 1.26, 16.52], [0.0, 4.8, 16.52], [0.0, 0.23, 17.24], [2.03, 3.45, 17.46], [0.0, 2.42, 18.18], [2.03, 5.96, 18.18], [2.03, 3.58, 19.85], [0.0, 0.05, 19.85], [4.06, 2.55, 20.56], [2.03, 5.77, 20.8], [4.06, 4.74, 21.55], [2.03, 1.21, 21.52], [2.03, 5.98, 23.16], [0.0, 2.29, 23.09], [4.06, 4.87, 23.91], [2.02, 1.05, 24.08], [4.05, 0.04, 24.76], [2.03, 3.5, 24.34], [0.04, 4.83, 39.49], [0.04, 2.46, 37.95], [2.07, 3.65, 37.95], [0.02, 4.83, 35.93], [0.03, 2.47, 34.13], [2.06, 3.65, 34.13], [0.03, 4.83, 32.25], [0.03, 2.47, 30.44], [2.06, 3.65, 30.45], [0.03, 4.81, 28.51], [0.0, 2.42, 26.86], [2.03, 3.59, 26.76], [2.07, 1.29, 39.49], [2.07, 6.0, 37.95], [0.04, 0.11, 37.95], [2.05, 1.29, 35.93], [2.06, 6.0, 34.13], [0.03, 0.11, 34.13], [2.06, 1.29, 32.25], [2.08, 6.01, 30.44], [0.05, 0.12, 30.45], [2.06, 1.27, 28.49], [2.04, 5.95, 26.91], [0.02, 0.08, 26.57]], "relaxed_positions_A": [[2.03, 1.32, 6.59], [0.0, 4.91, 6.61], [0.0, 0.35, 7.28], [2.03, 3.52, 7.48], [0.0, 2.5, 8.23], [2.03, 6.05, 8.26], [2.03, 3.67, 9.85], [0.0, 0.15, 9.84], [4.06, 2.65, 10.59], [2.03, 5.86, 10.81], [0.0, 4.84, 11.53], [2.03, 1.3, 11.53], [2.03, 6.01, 13.2], [0.0, 2.47, 13.2], [0.0, 4.98, 13.92], [2.03, 1.12, 14.14], [0.0, 0.09, 14.86], [2.03, 3.63, 14.86], [2.03, 1.26, 16.52], [0.0, 4.8, 16.52], [0.0, 0.23, 17.24], [2.03, 3.45, 17.46], [0.0, 2.42, 18.18], [2.03, 5.96, 18.18], [2.03, 3.58, 19.85], [0.0, 0.05, 19.85], [4.06, 2.56, 20.57], [2.03, 5.78, 20.79], [4.06, 4.75, 21.54], [2.03, 1.21, 21.51], [2.03, 5.97, 23.16], [0.0, 2.3, 23.1], [4.06, 4.88, 23.9], [2.03, 1.04, 24.08], [4.06, 0.04, 24.77], [2.03, 3.49, 24.43], [0.03, 4.8, 39.53], [0.04, 2.44, 37.99], [2.07, 3.62, 37.99], [0.02, 4.8, 35.97], [0.03, 2.44, 34.17], [2.06, 3.63, 34.17], [0.03, 4.8, 32.3], [0.02, 2.43, 30.47], [2.05, 3.64, 30.5], [0.02, 4.8, 28.48], [0.01, 2.43, 26.88], [2.04, 3.62, 26.74], [2.06, 1.26, 39.53], [2.07, 5.97, 37.99], [0.04, 0.08, 37.99], [2.05, 1.26, 35.97], [2.06, 5.98, 34.17], [0.03, 0.09, 34.17], [2.06, 1.26, 32.3], [2.06, 5.97, 30.47], [0.03, 0.09, 30.47], [2.05, 1.27, 28.5], [2.04, 5.94, 26.89], [0.01, 0.09, 26.65]], "largest_force_eV_per_A": 0.028}, "run_times": ["structure search with the learned potential PET-MAD and D3 (60 atoms): 147 s on 16 vCPUs (Intel Xeon).", "r²SCAN+rVV10 potentials and edges of a bulk crystal in our DFT code (6 atoms): 4 s on 16 vCPUs (AMD EPYC).", "HSE06 band edges of a bulk crystal in our DFT code (6 atoms): 8 s on 16 vCPUs (AMD EPYC).", "r²SCAN+rVV10 relaxation of a slab in our DFT code, 2 runs (36 to 60 atoms): 30 to 347 s each on 16 vCPUs (AMD EPYC, Intel Xeon).", "r²SCAN+rVV10 single point of a slab in our DFT code, 2 runs (36 to 60 atoms): 44 to 200 s each on 16 vCPUs (AMD EPYC).", "r²SCAN+rVV10 relaxation of a slab in our DFT code, 3 runs (24 to 60 atoms): 52 to 597 s each on 16 vCPUs (AMD EPYC, Intel Xeon).", "r²SCAN+rVV10 single point of a slab in our DFT code, 3 runs (24 to 60 atoms): 95 to 460 s each on 16 vCPUs (AMD EPYC)."]}